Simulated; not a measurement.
{"reaction": "AlCl3 + SiHCl3 → Al(SiCl3)Cl2 + HCl", "what": "Silylation in the gas: the SiCl3 of SiHCl3 takes the place of Cl on Al, and that leaves with its H.", "about": "One reaction of two uncharged molecules in the gas. The first is a precursor for atomic layer or chemical vapour deposition, a fragment of one or the product of its earlier exchanges, and the other a co-reactant, etchant, by-product or radical that it may meet. Such reactions run where doses overlap, and are only analogues of those on a surface. The reaction was listed by rule, so the same pair may react faster in another way, and its molecules may never have been made. Each is taken as a monomer, though some, such as BH3 and many of Al's, dimerise. Formulas show which atoms are joined, and no multiple bonds.", "method": {"program": "PySCF 2.15.1, in Gaussian basis sets with density fitting. Elements beyond Kr have scalar-relativistic core potentials, and lighter ones no relativity.", "search": "The learned potential OrbMol-v2 searched each molecule's shapes, conformers and spins. It sought the path from random guesses with the bonds half made, and by drawing the free molecules together, and followed each saddle down on both sides. Isomers of one complex are taken to interconvert freely.", "structures": "The lowest few forms of each molecule and the lowest path's saddles were relaxed in ωB97X-D3(BJ), in def2-TZVP with def2-SVP on C and H. So were that path's intermediates, and the reactants' complex and the deepest one where the potential binds them by over 34 kJ/mol, in one whole spin. That functional also gave the harmonic vibrations (by finite differences), the dipoles, the Mayer bond orders and the Hirshfeld charges, whose free atoms are spherical, spin-restricted Hartree–Fock ones.", "energies": "Single points on those structures in def2-TZVPD, with no counterpoise correction. ωB97M-V is the main method, and each molecule has the spin that is lowest in it. Open shells are unrestricted, and so is a singlet saddle, pair's complex or molecule with a partly filled d shell, where ωB97X-D3(BJ) finds that lower. Those states were tested for stability only in that functional, from which the others start. The d⁰ molecules of Cr, Ru and Os were tested too, unless a doubt says otherwise, but are taken as open shells only where all four functionals prefer that by 8 kJ/mol or more, since exact exchange favours it. Other singlet molecules are restricted and untested. r²SCAN has no exact exchange, and usually puts barriers too low. Spin–orbit coupling is left out, but for the levels of free O, OH and halogen atoms, which are from separate first-order PBE0 runs in our DFT code.", "CCSD(T)": "On restricted Hartree–Fock orbitals with a frozen core, in def2-TZVPP, plus MP2's change on going to def2-QZVPP. It isn't extrapolated to a complete basis. Transition metals' outer s and p shells, and the d shells of Ga to Br and In to I, are correlated in these valence bases with no counterpoise correction, which overbinds their saddles and complexes (by up to 26 kJ/mol, or 39%, in a few tests in MP2).", "thermal_terms": "Ideal gases at 1 bar, of rigid rotors with unscaled harmonic vibrations, each in one conformer. The entropy of modes under about 100 cm⁻¹ is damped by Grimme's formula. All the methods share these terms.", "rates": "Transition-state theory from the free reactants over each saddle, with Eckart's tunnelling. That is in series with their meeting, as hard spheres 5 Å across, and with the products' parting, by detailed balance with such a meeting (or for a single product, with its falling apart at kT/h). They're forward rates, in the limit of high pressure, with any complex in a steady state. An error of 10 kJ/mol changes one eightfold at 300 °C. The shared entropies' error can be tenfold too, and isn't in the spread."}, "known_errors": ["Against measurements on small molecules, ωB97M-V missed three of our five marks. Its reaction enthalpies are off by 7 kJ/mol on average (8%) in 27 cases with no transition metal, which passed, and by 20 (24%) in 14 with one, which missed. Its 16 rates of abstraction are off threefold on average, which passed. Its 12 other rates are off twentyfold, and their changes between like cases by 106%, which missed. The worst are its only two of transition metals: Ti(NMe2)4 with NH3 is ten million times too slow, for no known reason, and Fe(CO)4 with H2, which changes spin, 20,000 times too fast. Its 20 activation energies are off by 7 kJ/mol (42%), which missed. In that order CCSD(T), which lacks that Ti case, is off by 6%, 16%, elevenfold, eightfold and 21%. Four more cases have no calculated rate. Nearly all the rates are of silanes and germanes, and none is of Mo, W, Ru, Rh or Ir, nor of an exchange between centres, a silylation, an addition to an oxo or a transfer of O.", "In 47 random cases with a rate, most of them small, a separate search from other random starts gave one over ten times higher in 1 (2%), by 300,000 times, and over ten times lower in 2.", "DFT refines only the potential's lowest saddle for a stage, unless that fails. "], "molecules": {"AlCl3": {"spin": "singlet", "reacting_bonds": ["Al–Cl 2.07 Å, order 1.27"], "charges_e": ["Al +0.54"], "dipole_D": 0.0, "symmetry_number": 6}, "SiHCl3": {"spin": "singlet", "reacting_bonds": ["H–Si 1.47 Å, order 0.94"], "dipole_D": 0.83, "symmetry_number": 3}, "Al(SiCl3)Cl2": {"spin": "singlet", "reacting_bonds": ["Al–Si 2.41 Å, order 0.87"], "charges_e": ["Al +0.46"], "dipole_D": 0.22, "symmetry_number": 2}, "HCl": {"spin": "singlet", "reacting_bonds": ["H–Cl 1.28 Å, order 0.99"], "dipole_D": 1.26, "symmetry_number": 1}}, "reaction_enthalpy_at_298_K_kJ_mol": {"ωB97M-V": 149.8, "PW6B95-D3(BJ)": 140.8, "PBE0-D3(BJ)": 133.0, "r²SCAN-D4": 147.1, "CCSD(T)": 148.0, "range": "16.8 kJ/mol, 12% of their mean size", "signs": "agree"}, "of_which_zero_point_kJ_mol": -6.8, "reaction_entropy_at_298_K_J_mol_K": -3.8, "ωB97M-V_reaction_free_energy_at_1_bar_kJ_mol": {"100 °C": 152.2, "200 °C": 153.9, "300 °C": 155.6, "400 °C": 157.4}, "paths": [{"whole_spin": "singlet", "tries": 192, "path": "The lowest found. A lower one may exist.", "stages": [{"saddle_between": "the reactants' complex and the products' complex, by descents in DFT", "imaginary_mode_cm-1": "766i", "enthalpy_over_the_free_reactants_at_298_K_kJ_mol": {"ωB97M-V": 170.4, "PW6B95-D3(BJ)": 153.5, "PBE0-D3(BJ)": 136.2, "r²SCAN-D4": 140.7, "CCSD(T)": 174.7, "range": "38.5 kJ/mol, 25% of their mean size", "signs": "agree"}, "of_which_zero_point_kJ_mol": -7.2, "entropy_at_298_K_J_mol_K": -154.2, "parting": ["Al–Cl 2.31 Å, order 0.67", "H–Si 2.02 Å, order 0.24"], "forming": ["Al–Si 2.54 Å, order 0.58", "H–Cl 1.47 Å, order 0.53"], "other_bonds_between_the_two": ["Al–H 1.87 Å, order 0.15"], "charge_on_the_first_reactants_atoms_e": -0.02, "structure_Å": "Al 0.00 0.00 0.00; Cl -0.03 0.23 2.06; Cl -1.67 -0.34 -1.18; Cl 1.25 1.71 -0.93; Cl 3.58 -1.60 0.34; Si 1.78 -1.70 -0.60; H 1.63 0.30 -0.88; Cl 2.10 -2.12 -2.57; Cl 0.70 -3.22 0.22"}], "lowest_complexes_found": [{"what": "the reactants' complex", "enthalpy_over_the_free_reactants_at_298_K_kJ_mol": {"ωB97M-V": -36.6, "PW6B95-D3(BJ)": -39.0, "PBE0-D3(BJ)": -38.7, "r²SCAN-D4": -34.8, "range": "4.2 kJ/mol, 11% of their mean size", "signs": "agree"}, "entropy_at_298_K_J_mol_K": -147.9, "parting": ["Al–Cl 2.10 Å, order 1.16", "H–Si 1.46 Å, order 0.94"], "forming": ["Al–Si 3.48 Å, order 0.03", "H–Cl 3.09 Å, order 0.00"], "other_bonds_between_the_two": ["Al–Cl 2.45 Å, order 0.43"], "charge_on_the_first_reactants_atoms_e": -0.24}]}], "rates": {"°C": [100, 200, 300, 400], "log10_rate_constant_cm3_per_molecule_and_s": {"ωB97M-V": [-38.3, -33.3, -30.0, -27.7], "PW6B95-D3(BJ)": [-36.0, -31.4, -28.5, -26.4], "PBE0-D3(BJ)": [-33.6, -29.5, -26.9, -25.0], "r²SCAN-D4": [-34.3, -30.1, -27.4, -25.4], "CCSD(T)": [-38.9, -33.8, -30.4, -28.0], "range": [5.3, 4.3, 3.5, 3.0]}, "ωB97M-V_log10_chance_per_collision": [-28.8, -23.8, -20.5, -18.2], "ωB97M-V_limited_at_300_°C_by": "a saddle", "ωB97M-V_tunnelling_factor_at_the_highest_saddle": [1.5, 1.3, 1.2, 1.1]}, "run_times": ["search over shapes, conformers and spins, with the learned potential OrbMol-v2, 4 runs (2 to 7 atoms): 10 to 20 s each on 4 vCPUs (AMD EPYC).", "ωB97X-D3(BJ) relaxations and vibrations, and single points in four functionals, in PySCF, 2 runs (2 to 4 atoms): 8 to 68 s each on 4 vCPUs (AMD EPYC).", "ωB97X-D3(BJ) relaxations and vibrations, and single points in four functionals, in PySCF, 2 runs (5 to 7 atoms): 83 to 283 s each on 8 vCPUs (AMD EPYC, Intel Xeon).", "search for a reaction's path, with the learned potential OrbMol-v2, 2 runs (9 atoms): 161 to 164 s each on 16 vCPUs (AMD EPYC, Intel Xeon).", "ωB97X-D3(BJ) saddle search and vibrations, and single points in four functionals, in PySCF (9 atoms): 1,289 s on 16 vCPUs (AMD EPYC).", "ωB97X-D3(BJ) relaxation of a complex, its vibrations, and single points in four functionals, in PySCF (9 atoms): 679 s on 16 vCPUs (AMD EPYC).", "CCSD(T) in a triple-zeta basis, and MP2 in that and a quadruple-zeta one, in PySCF, 2 runs (7 to 9 atoms): 496 to 1,107 s each on 16 vCPUs (AMD EPYC).", "CCSD(T) in a triple-zeta basis, and MP2 in that and a quadruple-zeta one, in PySCF, 3 runs (2 to 5 atoms): 4 to 143 s each on 4 vCPUs (AMD EPYC)."]}